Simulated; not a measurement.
{"reaction": "HfCpCl3 + Si(OCH3)(OSiH3)3 → Hf(OSi(OSiH3)3)Cl3 + cyclo[CH(CH3)CHCHCHCH]", "site": "Si(OCH3)(OSiH3)3 stands for a methoxy group. The surface is silica.", "what": "Exchange. It breaks Hf–C and C–O, and makes Hf–O and C–C.", "abbreviations": {"Cp": "cyclopentadienyl, C5H5"}, "about": "In area-selective deposition, unwanted growth often starts at a few sites or flaws of the surface that should stay bare. This is one first reaction at such a site, of a precursor, a fragment of one, an inhibitor, a co-reactant or a by-product. The second reactant is a small molecule that stands for one site of a surface, and its other groups only cap the bonds that would go on into the solid. It's free in the gas, so it lacks the solid's stiffness, crowding and neighbouring sites, and a cap that bends round and binds can set a value or a trend. Each molecule is taken as a monomer, though some dimerise, as many of Al's do. The entropies and rates are those of two free molecules, so they don't give a chance of sticking to a surface. The reaction was listed by rule, so the same pair may react faster in another way, and its molecules may never have been made. A complex may be held by a cap, and needn't be the lowest. Formulas show which atoms were joined at the start, and no multiple bonds.", "method": {"program": "PySCF 2.15.1, in Gaussian basis sets with density fitting. Elements beyond Kr have scalar-relativistic core potentials, and lighter ones no relativity.", "search": "The learned potential OrbMol-v2 searched each molecule's shapes, conformers and spins. It sought the path from random guesses with the bonds half made, and by drawing the free molecules together, and followed each saddle down on both sides. Isomers of one complex are taken to interconvert freely.", "structures": "The lowest few forms of each molecule and the lowest path's saddles were relaxed in ωB97X-D3(BJ), in def2-TZVP with def2-SVP on C and H. So were that path's intermediates, and the reactants' complex and the deepest one where the potential binds them by over 34 kJ/mol, in one whole spin. That functional also gave the harmonic vibrations (by finite differences), the dipoles, the Mayer bond orders and the Hirshfeld charges, whose free atoms are spherical, spin-restricted Hartree–Fock ones.", "energies": "Single points on those structures in def2-TZVPD, with no counterpoise correction. ωB97M-V is the main method, and each molecule has the spin that is lowest in it. Open shells are unrestricted, and so is a singlet saddle, pair's complex or molecule with a partly filled d shell, where ωB97X-D3(BJ) finds that lower. Those states were tested for stability only in that functional, from which the others start. The d⁰ molecules of Cr, Ru and Os were tested too, unless a doubt says otherwise, but are taken as open shells only where all four functionals prefer that by 8 kJ/mol or more, since exact exchange favours it. Other singlet molecules are restricted and untested. r²SCAN has no exact exchange, and usually puts barriers too low. Spin–orbit coupling is left out, but for the levels of free O, OH and halogen atoms, which are from separate first-order PBE0 runs in our DFT code.", "thermal_terms": "Ideal gases at 1 bar, of rigid rotors with unscaled harmonic vibrations, each in one conformer. The entropy of modes under about 100 cm⁻¹ is damped by Grimme's formula. All the methods share these terms.", "rates": "Transition-state theory from the free reactants over each saddle, with Eckart's tunnelling. That is in series with their meeting, as hard spheres 5 Å across, and with the products' parting, by detailed balance with such a meeting (or for a single product, with its falling apart at kT/h). They're forward rates, in the limit of high pressure, with any complex in a steady state. An error of 10 kJ/mol changes one eightfold at 300 °C. The shared entropies' error can be tenfold too, and isn't in the spread."}, "known_errors": ["Against measurements on small molecules, ωB97M-V missed three of our five marks. Its reaction enthalpies are off by 7 kJ/mol on average (8%) in 27 cases with no transition metal, which passed, and by 20 (24%) in 14 with one, which missed. Its 16 rates of abstraction are off threefold on average, which passed. Its 12 other rates are off twentyfold, and their changes between like cases by 106%, which missed. The worst are its only two of transition metals: Ti(NMe2)4 with NH3 is ten million times too slow, for no known reason, and Fe(CO)4 with H2, which changes spin, 20,000 times too fast. Its 20 activation energies are off by 7 kJ/mol (42%), which missed. In that order CCSD(T), which lacks that Ti case, is off by 6%, 16%, elevenfold, eightfold and 21%. Four more cases have no calculated rate. Nearly all the rates are of silanes and germanes, and none is of Mo, W, Ru, Rh or Ir, nor of an exchange between centres, a silylation, an addition to an oxo or a transfer of O.", "In 47 random cases with a rate, most of them small, a separate search from other random starts gave one over ten times higher in 1 (2%), by 300,000 times, and over ten times lower in 2.", "DFT refines only the potential's lowest saddle for a stage, unless that fails. ", "No site's model was checked against a measurement on a surface. So a small difference between two sites may be chance."], "molecules": {"HfCpCl3": {"spin": "singlet", "reacting_bonds": ["Hf–C 2.47 Å, order 0.37; summed over that group's 5 donor atoms, 1.82"], "charges_e": ["Hf +0.56"], "dipole_D": 4.32, "symmetry_number": 1}, "Si(OCH3)(OSiH3)3": {"spin": "singlet", "reacting_bonds": ["C–O 1.42 Å, order 0.87"], "charges_e": ["C -0.02"], "dipole_D": 1.13, "symmetry_number": 1}, "Hf(OSi(OSiH3)3)Cl3": {"spin": "singlet", "reacting_bonds": ["Hf–O 1.91 Å, order 1.09"], "charges_e": ["Hf +0.70"], "dipole_D": 1.79, "symmetry_number": 1}, "cyclo[CH(CH3)CHCHCHCH]": {"spin": "singlet", "reacting_bonds": ["C–C 1.53 Å, order 1.04"], "charges_e": ["C -0.11"], "dipole_D": 0.47, "symmetry_number": 1}}, "reaction_enthalpy_at_298_K_kJ_mol": {"ωB97M-V": -45.5, "PW6B95-D3(BJ)": -41.4, "PBE0-D3(BJ)": -43.5, "r²SCAN-D4": -49.6, "range": "8.2 kJ/mol, 18% of their mean size", "signs": "agree"}, "of_which_zero_point_kJ_mol": -1.8, "reaction_entropy_at_298_K_J_mol_K": -30.7, "ωB97M-V_reaction_free_energy_at_1_bar_kJ_mol": {"100 °C": -34.3, "200 °C": -31.7, "300 °C": -29.2, "400 °C": -26.7}, "paths": [{"whole_spin": "singlet", "tries": 336, "path": "The lowest that one search found. A lower one may exist.", "another_search": "Those tries were in two searches, and the other's path is 1.1 powers of ten slower at 300 °C in ωB97M-V.", "stages": [{"saddle_between": "the reactants' complex and the products' complex, by descents on the potential, whose saddle is like this one", "imaginary_mode_cm-1": "628i", "enthalpy_over_the_free_reactants_at_298_K_kJ_mol": {"ωB97M-V": 230.5, "PW6B95-D3(BJ)": 217.6, "PBE0-D3(BJ)": 232.7, "r²SCAN-D4": 216.9, "range": "15.8 kJ/mol, 7% of their mean size", "signs": "agree"}, "of_which_zero_point_kJ_mol": -2.0, "entropy_at_298_K_J_mol_K": -253.3, "parting": ["Hf–C 2.45 Å, order 0.57; summed over that group's 5 donor atoms, 0.70", "C–O 1.97 Å, order 0.25"], "forming": ["Hf–O 2.14 Å, order 0.54", "C–C 2.37 Å, order 0.30"], "other_bonds_between_the_two": ["Hf–O 2.29 Å, order 0.33", "C–C 2.58 Å, order 0.13"], "charge_on_the_first_reactants_atoms_e": -0.16, "structure_Å": "Hf 0.00 0.00 0.00; C 3.78 -0.05 1.31; H 4.73 0.44 1.08; C 3.52 -1.47 1.14; H 4.26 -2.24 0.93; C 2.20 -1.71 1.58; H 1.71 -2.68 1.65; C 1.57 -0.45 1.83; H 0.70 -0.35 2.50; C 2.63 0.57 1.72; H 2.49 1.63 1.90; Cl -0.66 -2.35 0.00; Cl 0.66 2.28 -0.36; Cl -1.87 0.62 1.32; C 2.43 -1.20 -0.94; H 2.45 -0.25 -0.40; H 3.19 -1.29 -1.72; H 1.79 -2.05 -0.75; O 0.90 -0.40 -1.90; Si -0.35 -0.28 -2.91; O -1.47 0.18 -1.75; Si -3.11 0.52 -1.78; H -3.83 -0.53 -1.03; H -3.33 1.87 -1.22; H -3.48 0.49 -3.22; O -0.23 0.87 -4.02; Si -0.23 2.52 -4.06; H 1.10 3.04 -3.67; H -1.28 3.03 -3.13; H -0.55 2.92 -5.45; O -0.79 -1.65 -3.62; Si -0.59 -3.28 -3.45; H 0.69 -3.57 -2.75; H -1.74 -3.85 -2.70; H -0.55 -3.86 -4.81"}], "lowest_complexes_found": [{"what": "the reactants' complex", "enthalpy_over_the_free_reactants_at_298_K_kJ_mol": {"ωB97M-V": -75.3, "PW6B95-D3(BJ)": -82.1, "PBE0-D3(BJ)": -57.9, "r²SCAN-D4": -52.2, "range": "29.9 kJ/mol, 45% of their mean size", "signs": "agree"}, "entropy_at_298_K_J_mol_K": -266.4, "parting": ["Hf–C 2.48 Å, order 0.40; summed over that group's 5 donor atoms, 1.91", "C–O 1.44 Å, order 0.83"], "forming": ["Hf–O 2.34 Å, order 0.27", "C–C 3.36 Å, order 0.00"], "other_bonds_between_the_two": ["Hf–O 2.36 Å, order 0.24"], "charge_on_the_first_reactants_atoms_e": -0.15}, {"what": "the products' complex", "enthalpy_over_the_free_reactants_at_298_K_kJ_mol": {"ωB97M-V": -86.9, "PW6B95-D3(BJ)": -86.2, "PBE0-D3(BJ)": -80.2, "r²SCAN-D4": -83.4, "range": "6.7 kJ/mol, 8% of their mean size", "signs": "agree"}, "entropy_at_298_K_J_mol_K": -243.2, "parting": ["Hf–C 2.81 Å, order 0.24; summed over that group's 5 donor atoms, 0.40", "C–O 3.20 Å, order 0.00"], "forming": ["Hf–O 1.95 Å, order 0.99", "C–C 1.53 Å, order 1.07"], "other_bonds_between_the_two": ["Hf–Si 3.55 Å, order 0.12", "Hf–H 2.34 Å, order 0.17"], "charge_on_the_first_reactants_atoms_e": 0.22}]}], "rates": {"°C": [100, 200, 300, 400], "log10_rate_constant_cm3_per_molecule_and_s": {"ωB97M-V": [-51.7, -44.6, -39.8, -36.5], "PW6B95-D3(BJ)": [-49.9, -43.1, -38.7, -35.5], "PBE0-D3(BJ)": [-52.0, -44.8, -40.0, -36.6], "r²SCAN-D4": [-49.8, -43.1, -38.6, -35.4], "range": [2.2, 1.7, 1.4, 1.2]}, "ωB97M-V_log10_chance_per_collision": [-42.0, -34.9, -30.2, -26.9], "ωB97M-V_limited_at_300_°C_by": "a saddle", "ωB97M-V_tunnelling_factor_at_the_highest_saddle": [1.3, 1.2, 1.1, 1.1]}, "doubts": ["Some of these results are doubtful; see the notes after them."], "notes_on_the_results": {"doubts": ["The highest saddle is also held by another of the model's groups (Hf–O 2.29 Å, order 0.33). Unless that is a neighbouring group of the site itself, a surface may not offer it, so the saddle may lie too low."]}, "run_times": ["search over shapes, conformers and spins, with the learned potential OrbMol-v2, 4 runs (14 to 21 atoms): 33 to 102 s each on 4 vCPUs (AMD EPYC).", "ωB97X-D3(BJ) relaxations and vibrations, and single points in four functionals, in PySCF (14 atoms): 1,043 s on 8 vCPUs (AMD EPYC).", "ωB97X-D3(BJ) relaxations and vibrations, and single points in four functionals, in PySCF (21 atoms): 1,387 s on 16 vCPUs (AMD EPYC).", "ωB97X-D3(BJ) relaxations and vibrations, and single points in four functionals, in PySCF (21 atoms): 3,838 s on 32 vCPUs (AMD EPYC).", "ωB97X-D3(BJ) relaxations and vibrations, and single points in four functionals, in PySCF (14 atoms): 350 s on 4 vCPUs (Intel Xeon).", "search for a reaction's path, with the learned potential OrbMol-v2, 2 runs (35 atoms): 2,483 to 4,541 s each on 16 vCPUs (AMD EPYC).", "ωB97X-D3(BJ) saddle search and vibrations, and single points in four functionals, in PySCF, 2 runs (35 atoms): 9,462 to 9,585 s each on 32 vCPUs (AMD EPYC).", "ωB97X-D3(BJ) relaxation of a complex, its vibrations, and single points in four functionals, in PySCF, 4 runs (35 atoms): 14,083 to 16,458 s each on 32 vCPUs (AMD EPYC, Intel Xeon)."]}